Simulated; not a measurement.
{"formula": "Ca3ReH7", "space_group": "P6_3/mmc", "property": "band gap", "method": {"name": "HSE06, without phonons or spin–orbit coupling, but for the values that name the coupling", "program": "dft", "known_error": "In our tests on 150 semiconductors to which it gave 1 to 4 eV, HSE06 missed the measured gap by 0.3 eV on average, and was up to about 1 eV too narrow in ionic ones."}, "notes": ["The change that spin–orbit coupling makes to the gap is from HSE06 made self-consistent with it.", "In our tests on 16 gaps under 4 eV, HSE06 with the coupling was 0.2 eV narrower than measured on average, and it can be 1 eV narrower in an ionic crystal."], "structure": {"cell": {"a": 5.201, "c": 12.107}, "sites": [["Ca", "2b", 0, 0, 0.25], ["Ca", "4f", "1/3", "2/3", 0.0639], ["Re", "2a", 0, 0, 0], ["H", "2c", "1/3", "2/3", 0.25], ["H", "12k", 0.1588, 0.3176, 0.5879]], "relaxed_in": "r²SCAN", "starting_structure": "a guess, made by putting other elements into another crystal's structure, and relaxing or resizing it with learned potentials"}, "values": {"band_gap_eV": 2.36, "gap_type": "direct", "valence_top_at": "M", "conduction_bottom_at": "M", "least_direct_gap_eV": 2.36, "band_gap_with_spin_orbit_eV": 2.18, "gap_type_with_spin_orbit": "indirect", "least_direct_gap_with_spin_orbit_eV": 2.22}, "ground_state": {"method": "r²SCAN", "program": "dft", "energy_above_hull_meV_per_atom": 0, "band_gap_eV": 1.63, "band_gap_with_spin_orbit_eV": 1.47, "magnetic_order": "none"}, "run_times": {"this_property": ["HSE06 single point with band energies (22 atoms, 50 k-points, bands at 4 k-points): 31 s on 16 vCPUs (Intel Xeon).", "HSE06 single point (22 atoms, 32 k-points): 17 s on 16 vCPUs (Intel Xeon).", "HSE06+SOC single point (22 atoms, 32 k-points): 1.7 min on 16 vCPUs (Intel Xeon).", "Together these used 40 vCPU-minutes."]}}